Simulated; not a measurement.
{"formula": "BeS", "space_group": "P6_3mc", "property": "infrared spectrum", "method": {"name": "r²SCAN, from the harmonic vibrations at Γ and the Born charges", "program": "dft", "known_error": "In our tests of r²SCAN on 200 measured infrared and Raman lines of 41 crystals, half of the frequencies were within 1.6% and nine in ten within 7%, soft ones worst, but no intensity was compared with a measurement."}, "notes": ["By symmetry, the optical modes are 20E2, seen in Raman spectra alone; 19A1 + 19E1, seen in both Raman and infrared spectra; and 20B1, seen in neither.", "Only a few kinds of bond are examined in naming a mode's motion, so it may also stretch others.", "The lines are at their harmonic, transverse frequencies. Stability away from Γ wasn't calculated. Intensities are areas, averaged over directions and for a mole of the formula as it's written. A relative one has the largest as 100, and is null where symmetry forbids the line. Brackets give the direction of the field that is absorbed. Only the main shares of the kinetic energy are given.", "The remaining notes are on the crystal's structure and ground state.", "The gap in r²SCAN is typically 20 to 30% too narrow, by our tests."], "structure": {"cell": {"a": 3.442, "c": 56.259}, "sites": [["Be", "2a", 0, 0, 0], ["Be", "2a", 0, 0, 0.1499], ["Be", "2a", 0, 0, 0.2999], ["Be", "2b", "1/3", "2/3", 0.05], ["Be", "2b", "1/3", "2/3", 0.1999], ["Be", "2b", "1/3", "2/3", 0.3498], ["Be", "2b", "1/3", "2/3", 0.45], ["Be", "2b", "1/3", "2/3", 0.6], ["Be", "2b", "1/3", "2/3", 0.7499], ["Be", "2b", "1/3", "2/3", 0.8999], ["S", "2a", 0, 0, 0.0375], ["S", "2a", 0, 0, 0.1874], ["S", "2a", 0, 0, 0.3373], ["S", "2b", "1/3", "2/3", 0.0875], ["S", "2b", "1/3", "2/3", 0.2374], ["S", "2b", "1/3", "2/3", 0.3873], ["S", "2b", "1/3", "2/3", 0.4875], ["S", "2b", "1/3", "2/3", 0.6374], ["S", "2b", "1/3", "2/3", 0.7874], ["S", "2b", "1/3", "2/3", 0.9375]], "relaxed_in": "r²SCAN", "starting_structure": "a guess, made by putting other elements into another crystal's structure, and relaxing or resizing it with learned potentials"}, "values": {"infrared_active_lines": 38, "strongest_line_cm-1": 564, "its_intensity_km_per_mol": 762, "total_intensity_km_per_mol": 1153, "highest_polar_longitudinal_frequency_cm-1": 674, "lines": [{"frequency_cm-1": 30, "symmetry": "E2", "relative_intensity": null, "raman_active": true, "kinetic_energy": "S 78%, Be 22%"}, {"frequency_cm-1": 30, "symmetry": "E2", "relative_intensity": null, "raman_active": true, "kinetic_energy": "S 78%, Be 22%"}, {"frequency_cm-1": 56, "symmetry": "B1", "relative_intensity": null, "raman_active": false, "kinetic_energy": "S 78%, Be 22%"}, {"frequency_cm-1": 57, "symmetry": "B1", "relative_intensity": null, "raman_active": false, "kinetic_energy": "S 78%, Be 22%"}, {"frequency_cm-1": 59, "symmetry": "E1 (⊥ c)", "relative_intensity": 0, "raman_active": true, "kinetic_energy": "S 78%, Be 22%"}, {"frequency_cm-1": 59, "symmetry": "E1 (⊥ c)", "relative_intensity": 0, "raman_active": true, "kinetic_energy": "S 78%, Be 22%"}, {"frequency_cm-1": 85, "symmetry": "E2", "relative_intensity": null, "raman_active": true, "kinetic_energy": "S 78%, Be 22%"}, {"frequency_cm-1": 86, "symmetry": "E2", "relative_intensity": null, "raman_active": true, "kinetic_energy": "S 78%, Be 22%"}, {"frequency_cm-1": 108, "symmetry": "E1 (⊥ c)", "relative_intensity": 0, "raman_active": true, "kinetic_energy": "S 79%, Be 21%"}, {"frequency_cm-1": 109, "symmetry": "E1 (⊥ c)", "relative_intensity": 0, "raman_active": true, "kinetic_energy": "S 79%, Be 21%"}, {"frequency_cm-1": 112, "symmetry": "A1 (∥ c)", "relative_intensity": 0, "raman_active": true, "kinetic_energy": "S 79%, Be 21%"}, {"frequency_cm-1": 112, "symmetry": "A1 (∥ c)", "relative_intensity": 0, "raman_active": true, "kinetic_energy": "S 79%, Be 21%"}, {"frequency_cm-1": 128, "symmetry": "E2", "relative_intensity": null, "raman_active": true, "kinetic_energy": "S 79%, Be 21%"}, {"frequency_cm-1": 128, "symmetry": "E2", "relative_intensity": null, "raman_active": true, "kinetic_energy": "S 79%, Be 21%"}, {"frequency_cm-1": 143, "symmetry": "E1 (⊥ c)", "relative_intensity": 0, "raman_active": true, "kinetic_energy": "S 80%, Be 20%"}, {"frequency_cm-1": 144, "symmetry": "E1 (⊥ c)", "relative_intensity": 0, "raman_active": true, "kinetic_energy": "S 79%, Be 21%"}, {"frequency_cm-1": 155, "symmetry": "E2", "relative_intensity": null, "raman_active": true, "kinetic_energy": "S 80%, Be 20%"}, {"frequency_cm-1": 156, "symmetry": "E2", "relative_intensity": null, "raman_active": true, "kinetic_energy": "S 80%, Be 20%"}, {"frequency_cm-1": 163, "symmetry": "E1 (⊥ c)", "relative_intensity": 0, "raman_active": true, "kinetic_energy": "S 80%, Be 20%"}, {"frequency_cm-1": 164, "symmetry": "E1 (⊥ c)", "relative_intensity": 0, "raman_active": true, "kinetic_energy": "S 80%, Be 20%"}, {"frequency_cm-1": 164, "symmetry": "B1", "relative_intensity": null, "raman_active": false, "kinetic_energy": "S 80%, Be 20%"}, {"frequency_cm-1": 165, "symmetry": "B1", "relative_intensity": null, "raman_active": false, "kinetic_energy": "S 80%, Be 20%"}, {"frequency_cm-1": 168, "symmetry": "E2", "relative_intensity": null, "raman_active": true, "kinetic_energy": "S 80%, Be 20%"}, {"frequency_cm-1": 169, "symmetry": "E2", "relative_intensity": null, "raman_active": true, "kinetic_energy": "S 80%, Be 20%"}, {"frequency_cm-1": 170, "symmetry": "E1 (⊥ c)", "relative_intensity": 0, "raman_active": true, "kinetic_energy": "S 80%, Be 20%"}, {"frequency_cm-1": 214, "symmetry": "A1 (∥ c)", "relative_intensity": 0, "raman_active": true, "kinetic_energy": "S 82%, Be 18%"}, {"frequency_cm-1": 215, "symmetry": "A1 (∥ c)", "relative_intensity": 0, "raman_active": true, "kinetic_energy": "S 82%, Be 18%"}, {"frequency_cm-1": 259, "symmetry": "B1", "relative_intensity": null, "raman_active": false, "kinetic_energy": "S 85%, Be 15%"}, {"frequency_cm-1": 260, "symmetry": "B1", "relative_intensity": null, "raman_active": false, "kinetic_energy": "S 85%, Be 15%"}, {"frequency_cm-1": 298, "symmetry": "A1 (∥ c)", "relative_intensity": 0, "raman_active": true, "kinetic_energy": "S 88%"}, {"frequency_cm-1": 300, "symmetry": "A1 (∥ c)", "relative_intensity": 0, "raman_active": true, "kinetic_energy": "S 88%"}, {"frequency_cm-1": 331, "symmetry": "B1", "relative_intensity": null, "raman_active": false, "kinetic_energy": "S 92%"}, {"frequency_cm-1": 332, "symmetry": "B1", "relative_intensity": null, "raman_active": false, "kinetic_energy": "S 92%"}, {"frequency_cm-1": 356, "symmetry": "A1 (∥ c)", "relative_intensity": 0, "raman_active": true, "kinetic_energy": "S 95%"}, {"frequency_cm-1": 357, "symmetry": "A1 (∥ c)", "relative_intensity": 0, "raman_active": true, "kinetic_energy": "S 96%"}, {"frequency_cm-1": 372, "symmetry": "B1", "relative_intensity": null, "raman_active": false, "kinetic_energy": "S 99%"}, {"frequency_cm-1": 373, "symmetry": "B1", "relative_intensity": null, "raman_active": false, "kinetic_energy": "S 99%"}, {"frequency_cm-1": 378, "symmetry": "A1 (∥ c)", "relative_intensity": 0, "raman_active": true, "kinetic_energy": "S 100%"}, {"frequency_cm-1": 537, "symmetry": "E1 (⊥ c)", "relative_intensity": 0, "raman_active": true, "kinetic_energy": "Be 80%, S 20%", "motion": "stretches Be–S"}, {"frequency_cm-1": 537, "symmetry": "E2", "relative_intensity": null, "raman_active": true, "kinetic_energy": "Be 80%, S 20%", "motion": "stretches Be–S"}, {"frequency_cm-1": 543, "symmetry": "E2", "relative_intensity": null, "raman_active": true, "kinetic_energy": "Be 80%, S 20%", "motion": "stretches Be–S"}, {"frequency_cm-1": 543, "symmetry": "E1 (⊥ c)", "relative_intensity": 0, "raman_active": true, "kinetic_energy": "Be 80%, S 20%", "motion": "stretches Be–S"}, {"frequency_cm-1": 543, "symmetry": "E1 (⊥ c)", "relative_intensity": 0, "raman_active": true, "kinetic_energy": "Be 80%, S 20%", "motion": "stretches Be–S"}, {"frequency_cm-1": 544, "symmetry": "E2", "relative_intensity": null, "raman_active": true, "kinetic_energy": "Be 80%, S 20%", "motion": "stretches Be–S"}, {"frequency_cm-1": 545, "symmetry": "E2", "relative_intensity": null, "raman_active": true, "kinetic_energy": "Be 80%, S 20%", "motion": "stretches Be–S"}, {"frequency_cm-1": 546, "symmetry": "E1 (⊥ c)", "relative_intensity": 0, "raman_active": true, "kinetic_energy": "Be 79%, S 21%", "motion": "stretches Be–S"}, {"frequency_cm-1": 547, "symmetry": "E1 (⊥ c)", "relative_intensity": 0, "raman_active": true, "kinetic_energy": "Be 79%, S 21%", "motion": "stretches Be–S"}, {"frequency_cm-1": 549, "symmetry": "E2", "relative_intensity": null, "raman_active": true, "kinetic_energy": "Be 79%, S 21%", "motion": "stretches Be–S"}, {"frequency_cm-1": 550, "symmetry": "E2", "relative_intensity": null, "raman_active": true, "kinetic_energy": "Be 79%, S 21%", "motion": "stretches Be–S"}, {"frequency_cm-1": 553, "symmetry": "E1 (⊥ c)", "relative_intensity": 0, "raman_active": true, "kinetic_energy": "Be 79%, S 21%", "motion": "stretches Be–S"}, {"frequency_cm-1": 553, "symmetry": "E1 (⊥ c)", "relative_intensity": 0, "raman_active": true, "kinetic_energy": "Be 79%, S 21%", "motion": "stretches Be–S"}, {"frequency_cm-1": 557, "symmetry": "E2", "relative_intensity": null, "raman_active": true, "kinetic_energy": "Be 78%, S 22%", "motion": "stretches Be–S"}, {"frequency_cm-1": 557, "symmetry": "E2", "relative_intensity": null, "raman_active": true, "kinetic_energy": "Be 78%, S 22%", "motion": "stretches Be–S"}, {"frequency_cm-1": 560, "symmetry": "E1 (⊥ c)", "relative_intensity": 0, "raman_active": true, "kinetic_energy": "Be 78%, S 22%", "motion": "stretches Be–S"}, {"frequency_cm-1": 561, "symmetry": "E1 (⊥ c)", "relative_intensity": 0, "raman_active": true, "kinetic_energy": "Be 78%, S 22%", "motion": "stretches Be–S"}, {"frequency_cm-1": 563, "symmetry": "E2", "relative_intensity": null, "raman_active": true, "kinetic_energy": "Be 78%, S 22%", "motion": "stretches Be–S"}, {"frequency_cm-1": 563, "symmetry": "A1 (∥ c)", "relative_intensity": 51, "raman_active": true, "kinetic_energy": "Be 78%, S 22%", "motion": "stretches Be–S"}, {"frequency_cm-1": 563, "symmetry": "E2", "relative_intensity": null, "raman_active": true, "kinetic_energy": "Be 78%, S 22%", "motion": "stretches Be–S"}, {"frequency_cm-1": 564, "symmetry": "E1 (⊥ c)", "relative_intensity": 100, "raman_active": true, "kinetic_energy": "Be 78%, S 22%", "motion": "stretches Be–S"}, {"frequency_cm-1": 616, "symmetry": "A1 (∥ c)", "relative_intensity": 0, "raman_active": true, "kinetic_energy": "Be 100%", "motion": "stretches Be–S"}, {"frequency_cm-1": 617, "symmetry": "B1", "relative_intensity": null, "raman_active": false, "kinetic_energy": "Be 98%", "motion": "stretches Be–S"}, {"frequency_cm-1": 619, "symmetry": "B1", "relative_intensity": null, "raman_active": false, "kinetic_energy": "Be 99%", "motion": "stretches Be–S"}, {"frequency_cm-1": 623, "symmetry": "A1 (∥ c)", "relative_intensity": 0, "raman_active": true, "kinetic_energy": "Be 96%", "motion": "stretches Be–S"}, {"frequency_cm-1": 624, "symmetry": "A1 (∥ c)", "relative_intensity": 0, "raman_active": true, "kinetic_energy": "Be 96%", "motion": "stretches Be–S"}, {"frequency_cm-1": 631, "symmetry": "B1", "relative_intensity": null, "raman_active": false, "kinetic_energy": "Be 92%", "motion": "stretches Be–S"}, {"frequency_cm-1": 632, "symmetry": "B1", "relative_intensity": null, "raman_active": false, "kinetic_energy": "Be 92%", "motion": "stretches Be–S"}, {"frequency_cm-1": 640, "symmetry": "A1 (∥ c)", "relative_intensity": 0, "raman_active": true, "kinetic_energy": "Be 88%", "motion": "stretches Be–S"}, {"frequency_cm-1": 641, "symmetry": "A1 (∥ c)", "relative_intensity": 0, "raman_active": true, "kinetic_energy": "Be 88%", "motion": "stretches Be–S"}, {"frequency_cm-1": 649, "symmetry": "B1", "relative_intensity": null, "raman_active": false, "kinetic_energy": "Be 85%, S 15%", "motion": "stretches Be–S"}, {"frequency_cm-1": 650, "symmetry": "B1", "relative_intensity": null, "raman_active": false, "kinetic_energy": "Be 85%, S 15%", "motion": "stretches Be–S"}, {"frequency_cm-1": 657, "symmetry": "A1 (∥ c)", "relative_intensity": 0, "raman_active": true, "kinetic_energy": "Be 82%, S 18%", "motion": "stretches Be–S"}, {"frequency_cm-1": 658, "symmetry": "A1 (∥ c)", "relative_intensity": 0, "raman_active": true, "kinetic_energy": "Be 82%, S 18%", "motion": "stretches Be–S"}, {"frequency_cm-1": 664, "symmetry": "B1", "relative_intensity": null, "raman_active": false, "kinetic_energy": "Be 80%, S 20%", "motion": "stretches Be–S"}, {"frequency_cm-1": 665, "symmetry": "B1", "relative_intensity": null, "raman_active": false, "kinetic_energy": "Be 80%, S 20%", "motion": "stretches Be–S"}, {"frequency_cm-1": 669, "symmetry": "A1 (∥ c)", "relative_intensity": 0, "raman_active": true, "kinetic_energy": "Be 79%, S 21%", "motion": "stretches Be–S"}, {"frequency_cm-1": 670, "symmetry": "A1 (∥ c)", "relative_intensity": 0, "raman_active": true, "kinetic_energy": "Be 79%, S 21%", "motion": "stretches Be–S"}, {"frequency_cm-1": 672, "symmetry": "B1", "relative_intensity": null, "raman_active": false, "kinetic_energy": "Be 78%, S 22%", "motion": "stretches Be–S"}, {"frequency_cm-1": 673, "symmetry": "B1", "relative_intensity": null, "raman_active": false, "kinetic_energy": "Be 78%, S 22%", "motion": "stretches Be–S"}]}, "ground_state": {"method": "r²SCAN", "program": "dft", "energy_above_hull_meV_per_atom": 0, "magnetic_order": "none"}, "notes_on_the_results": {"notes": ["The Born charges, as means over directions and each element's atoms, are 1.66 for Be and −1.66 for S."]}, "run_times": {"this_property": ["r²SCAN DFPT Γ-point phonons, permittivity and Born charges with their ground state (40 atoms, 49 k-points, further k-points of its own for the field's response): 3.8 min on 16 vCPUs (AMD EPYC)."]}}